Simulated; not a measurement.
{"series": "Wet etching by HF with H₃O⁺, with 3 further water molecules: M(OH)₂(H₂O)–OSi(OH)₃", "what_changes": "the element M", "about": "These values are gathered from the members' own records, and the series may have further members that aren't given here. A pair of members is compared in the methods that have both. The methods disagree on it if two put it in opposite orders, each by more than any stated margin, and it's otherwise too close to tell if one is within that margin. Signs are counted likewise. A percentage is null where the mean size is within the margin. Agreement between methods doesn't show that they're right.", "quantities": [{"quantity": "the free-energy barrier at 25 °C, in kJ/mol, as the largest rise from the separate reactants, their complex or an intermediate", "methods_and_checks": ["Each cluster is a free molecule, whose name gives the bond that breaks after a dash, or as atoms 1 and 2 of its SMILES, and one step's rate isn't a film's etch rate. The functionals' values are def2-TZVPD single points by PySCF 2.15.1, in SMD water unless another continuum is named, on B3LYP-D4's structures, which a learned potential proposed, and with B3LYP-D4's vibrations. Any CCSD(T) is Psi4 1.11's DLPNO, with MP2's correction to the basis limit and ωB97M-V's solvation. The separate reactants are the cluster alone, and the etchant with its waters, each at 1 mol/L but for water, which is pure. Every method's barrier is along the path whose top is the lowest found by ωB97M-V, though it may start from a minimum beside that path, and every method's highest free energy is on that same path, which needn't be the lowest by the other methods. These calculations missed their check against measurements. ωB97M-V's barriers are 13 kJ/mol (17%) off on average for molecules in water, and order 49 of 53 clearly different pairs rightly, but its differences are about as far off as the measured ones are large. Against films' etch rates it's 27 kJ/mol (30%) off for Si, Ge and their compounds, and 44 (54%) too low for metals' oxides. It orders only 24 of 35 clear pairs of films rightly, and wrongly makes nitride faster than silica in dilute HF, and Ge slower than Si in H₂O₂.", "A metal starts with at most four neighbours here, fewer than it has in many solids, and so may react far more easily than its film. Its levels include its uptake of water, which is taken to be fast, so they aren't like for like with a nonmetal's. It can take up only the case's own few waters, which it shares with any second metal, so it may still have too few.", "The etchant's parts start together, and the cost of bringing them together from a dilute bath is left out."], "members": [{"member": "Al(OH)₂(H₂O)–OSi(OH)₃", "note": "Binding first. Its zero leaves out the coming together of HF and H₃O⁺ from a dilute bath, whose free energy is +21 kJ/mol by ωB97M-V at 1 mol/L, from three waters round each.", "ωB97M-V": 66.2, "PBE0-D3(BJ)": 60.8, "r²SCAN-D4": 61.3, "LC-ωPBE-D3(BJ)": 64.9, "CCSD(T)": 69.6, "ωB97M-V in C-PCM": 83.0}, {"member": "Ga(OH)₂(H₂O)–OSi(OH)₃", "note": "Binding first. Its zero leaves out the coming together of HF and H₃O⁺ from a dilute bath, whose free energy is +21 kJ/mol by ωB97M-V at 1 mol/L, from three waters round each.", "ωB97M-V": 45.9, "PBE0-D3(BJ)": 42.1, "r²SCAN-D4": 45.2, "LC-ωPBE-D3(BJ)": 45.2, "ωB97M-V in C-PCM": 61.8}, {"member": "In(OH)₂(H₂O)–OSi(OH)₃", "note": "Binding first. Its zero leaves out the coming together of HF and H₃O⁺ from a dilute bath, whose free energy is +21 kJ/mol by ωB97M-V at 1 mol/L, from three waters round each.", "ωB97M-V": 38.8, "PBE0-D3(BJ)": 47.3, "r²SCAN-D4": 41.4, "LC-ωPBE-D3(BJ)": 44.6, "ωB97M-V in C-PCM": 35.9}, {"member": "Sc(OH)₂(H₂O)–OSi(OH)₃", "note": "Binding first. Its zero leaves out the coming together of HF and H₃O⁺ from a dilute bath, whose free energy is +21 kJ/mol by ωB97M-V at 1 mol/L, from three waters round each.", "ωB97M-V": 51.7, "PBE0-D3(BJ)": 54.3, "r²SCAN-D4": 49.1, "LC-ωPBE-D3(BJ)": 52.7, "ωB97M-V in C-PCM": 51.2}, {"member": "Y(OH)₂(H₂O)–OSi(OH)₃", "note": "Binding first. Its zero leaves out the coming together of HF and H₃O⁺ from a dilute bath, whose free energy is +21 kJ/mol by ωB97M-V at 1 mol/L, from three waters round each.", "ωB97M-V": 46.2, "PBE0-D3(BJ)": 43.3, "r²SCAN-D4": 42.3, "LC-ωPBE-D3(BJ)": 42.2, "ωB97M-V in C-PCM": 41.4}], "agreement": {"margin": 4.0, "all methods": {"on_each_member's_sign": {"agree": 5, "disagree": 0}, "on_each_pair's_order": {"agree": 6, "disagree": 2, "too_close_to_tell": 2}}, "PBE0-D3(BJ) against ωB97M-V": {"on_each_member's_sign": {"agree": 5, "disagree": 0}, "on_each_pair's_order": {"agree": 7, "disagree": 1, "too_close_to_tell": 2}, "mean_difference": -0.2, "mean_absolute_difference_as_percent_of_the_mean_size": 9.3, "mean_absolute_difference_in_changes_between_members_as_percent_of_their_mean_size": 56.4}, "r²SCAN-D4 against ωB97M-V": {"on_each_member's_sign": {"agree": 5, "disagree": 0}, "on_each_pair's_order": {"agree": 6, "disagree": 0, "too_close_to_tell": 4}, "mean_difference": -1.9, "mean_absolute_difference_as_percent_of_the_mean_size": 5.9, "mean_absolute_difference_in_changes_between_members_as_percent_of_their_mean_size": 30.0}, "LC-ωPBE-D3(BJ) against ωB97M-V": {"on_each_member's_sign": {"agree": 5, "disagree": 0}, "on_each_pair's_order": {"agree": 7, "disagree": 0, "too_close_to_tell": 3}, "mean_difference": 0.16, "mean_absolute_difference_as_percent_of_the_mean_size": 5.1, "mean_absolute_difference_in_changes_between_members_as_percent_of_their_mean_size": 36.1}, "ωB97M-V in C-PCM against ωB97M-V": {"on_each_member's_sign": {"agree": 5, "disagree": 0}, "on_each_pair's_order": {"agree": 8, "disagree": 1, "too_close_to_tell": 1}, "mean_difference": 4.9, "mean_absolute_difference_as_percent_of_the_mean_size": 16.4, "mean_absolute_difference_in_changes_between_members_as_percent_of_their_mean_size": 102.3}}}, {"quantity": "the path's highest free energy above the separate reactants at 25 °C, in kJ/mol", "methods_and_checks": ["Each cluster is a free molecule, whose name gives the bond that breaks after a dash, or as atoms 1 and 2 of its SMILES, and one step's rate isn't a film's etch rate. The functionals' values are def2-TZVPD single points by PySCF 2.15.1, in SMD water unless another continuum is named, on B3LYP-D4's structures, which a learned potential proposed, and with B3LYP-D4's vibrations. Any CCSD(T) is Psi4 1.11's DLPNO, with MP2's correction to the basis limit and ωB97M-V's solvation. The separate reactants are the cluster alone, and the etchant with its waters, each at 1 mol/L but for water, which is pure. Every method's barrier is along the path whose top is the lowest found by ωB97M-V, though it may start from a minimum beside that path, and every method's highest free energy is on that same path, which needn't be the lowest by the other methods. These calculations missed their check against measurements. ωB97M-V's barriers are 13 kJ/mol (17%) off on average for molecules in water, and order 49 of 53 clearly different pairs rightly, but its differences are about as far off as the measured ones are large. Against films' etch rates it's 27 kJ/mol (30%) off for Si, Ge and their compounds, and 44 (54%) too low for metals' oxides. It orders only 24 of 35 clear pairs of films rightly, and wrongly makes nitride faster than silica in dilute HF, and Ge slower than Si in H₂O₂.", "A metal starts with at most four neighbours here, fewer than it has in many solids, and so may react far more easily than its film. Its levels include its uptake of water, which is taken to be fast, so they aren't like for like with a nonmetal's. It can take up only the case's own few waters, which it shares with any second metal, so it may still have too few.", "The etchant's parts start together, and the cost of bringing them together from a dilute bath is left out."], "members": [{"member": "Al(OH)₂(H₂O)–OSi(OH)₃", "ωB97M-V": -13.4, "PBE0-D3(BJ)": -9.3, "r²SCAN-D4": -11.9, "LC-ωPBE-D3(BJ)": -6.8, "CCSD(T)": -11.5, "ωB97M-V in C-PCM": -18.0}, {"member": "Ga(OH)₂(H₂O)–OSi(OH)₃", "ωB97M-V": -9.6, "PBE0-D3(BJ)": -7.3, "r²SCAN-D4": -8.2, "LC-ωPBE-D3(BJ)": -2.4, "ωB97M-V in C-PCM": -11.5}, {"member": "In(OH)₂(H₂O)–OSi(OH)₃", "ωB97M-V": -71.8, "PBE0-D3(BJ)": -46.5, "r²SCAN-D4": -66.5, "LC-ωPBE-D3(BJ)": -55.2, "ωB97M-V in C-PCM": -88.5}, {"member": "Sc(OH)₂(H₂O)–OSi(OH)₃", "ωB97M-V": -103.0, "PBE0-D3(BJ)": -80.2, "r²SCAN-D4": -91.1, "LC-ωPBE-D3(BJ)": -89.9, "ωB97M-V in C-PCM": -111.6}, {"member": "Y(OH)₂(H₂O)–OSi(OH)₃", "ωB97M-V": -138.4, "PBE0-D3(BJ)": -112.8, "r²SCAN-D4": -126.1, "LC-ωPBE-D3(BJ)": -127.5, "ωB97M-V in C-PCM": -185.2}], "agreement": {"margin": 4.0, "all methods": {"on_each_member's_sign": {"agree": 4, "disagree": 0, "too_close_to_tell": 1}, "on_each_pair's_order": {"agree": 9, "disagree": 0, "too_close_to_tell": 1}}, "PBE0-D3(BJ) against ωB97M-V": {"on_each_member's_sign": {"agree": 5, "disagree": 0}, "on_each_pair's_order": {"agree": 9, "disagree": 0, "too_close_to_tell": 1}, "mean_difference": 16.0, "mean_absolute_difference_as_percent_of_the_mean_size": 23.8, "mean_absolute_difference_in_changes_between_members_as_percent_of_their_mean_size": 19.5}, "r²SCAN-D4 against ωB97M-V": {"on_each_member's_sign": {"agree": 5, "disagree": 0}, "on_each_pair's_order": {"agree": 9, "disagree": 0, "too_close_to_tell": 1}, "mean_difference": 6.48, "mean_absolute_difference_as_percent_of_the_mean_size": 9.6, "mean_absolute_difference_in_changes_between_members_as_percent_of_their_mean_size": 9.3}, "LC-ωPBE-D3(BJ) against ωB97M-V": {"on_each_member's_sign": {"agree": 4, "disagree": 0, "too_close_to_tell": 1}, "on_each_pair's_order": {"agree": 9, "disagree": 0, "too_close_to_tell": 1}, "mean_difference": 10.9, "mean_absolute_difference_as_percent_of_the_mean_size": 16.2, "mean_absolute_difference_in_changes_between_members_as_percent_of_their_mean_size": 7.5}, "ωB97M-V in C-PCM against ωB97M-V": {"on_each_member's_sign": {"agree": 5, "disagree": 0}, "on_each_pair's_order": {"agree": 9, "disagree": 0, "too_close_to_tell": 1}, "mean_difference": -15.7, "mean_absolute_difference_as_percent_of_the_mean_size": 23.4, "mean_absolute_difference_in_changes_between_members_as_percent_of_their_mean_size": 29.3}}}]}